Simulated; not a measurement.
{"material": "Pa-3 RuTe₂(111) on R-3m Al₄C₃(0001)", "family": "junctions of semiconductors and insulators", "design": {"substrate": "Al4C3", "film": "RuTe2", "fit": 1}, "method": "One abrupt interface between two stoichiometric slabs in vacuum, at 0 K, with the film strained to the substrate. Indices are on the axes of each space group's standard setting. Each crystal was relaxed beforehand in r²SCAN+rVV10 in VASP. The learned potential PET-MAD ranked its faces and endings, and with D3 chose the arrangement, and but for magnetic metals and some other magnets set the film's thinning and inner displacements and each slab's far face, which DFT holds as they are. r²SCAN+rVV10 in our DFT code (PAW, 480 eV, dipole correction) relaxed up to 6 Å on each side of the interface, and the same atoms of each slab alone, for up to three pairs of endings. The values are those of the pair with the highest work of separation less the cost of its two cuts, which is the potential's less what the bare slabs gain in DFT. Band edges are those of the unstrained bulk crystals in HSE06, plus any spin–orbit shift from r²SCAN in VASP, lined up by the atoms' potentials in each slab's middle, and followed to the interface along any field there.", "check_against_measurements": {"summary": "The valence offsets were compared with published measurements on 103 pairs, whatever face was measured, and the conduction offsets on 40, many of them derived from measured gaps. They were 0.91 and 0.93 eV off (root mean square). Half of the valence offsets were within 0.38 eV, but 19 missed by over 1 eV, and the worst by 3.9 eV. Sorted afterwards, those with a face that is said to be made neutral by a partly filled plane, or with a warning of a field, did no better than predicting no change, and those with a gap of over 6 eV were about 1.2 eV off. The work and the dipole are unchecked. About a fifth of the library was added after this comparison: most of its magnets, ordered alloys and semimetals, every crystal of over 24 atoms, and those with Pr, Nd or a noble gas.", "properties": {"valence offset": {"bar": "missed, with a mean error in a change of 0.92 eV, against a bar of 0.35 and 1.76 for predicting no change", "least_change_taken_as_resolved": "0.95 eV"}, "conduction offset": {"bar": "missed, with a mean error in a change of 0.70 eV, against a bar of 0.35 and 1.42 for predicting no change", "least_change_taken_as_resolved": "0.95 eV"}}}, "known_limit": "Our DFT code often warns that a k-mesh, which is shifted off Γ, lacks the crystal's symmetry. For 107 bulk crystals with that warning, the HSE06 gaps were within 0.1 eV of VASP's. Its effect on the slabs is untested.", "warnings": ["Nothing tests how far the two crystals would react in time, or whether this interface could be grown. Other faces, endings or oxygen contents can give very different values."], "caution": "Some of these results are doubtful; see the notes after them.", "substrate": {"formula": "Al4C3", "space_group": "R-3m", "lattice_lengths_A": [3.33, 3.33, 24.898], "face": "(0001)", "cells_in_the_ending": 1, "outer_planes_before_relaxing": "Al, C at 0.3 Å, Al at 2.2 Å", "on_the_relaxed_bare_face": "each element's outermost atom lies at a depth of 0.0 Å for Al and 0.2 Å for C", "hse06_gap_eV": 2.14, "r2scan_rvv10_gap_without_spin_orbit_coupling_eV": 1.67, "spin_orbit_coupling_included": false, "bare_ionisation_energy_eV": 4.65, "bare_electron_affinity_eV": 2.51}, "film": {"formula": "RuTe2", "space_group": "Pa-3", "lattice_lengths_A": [6.417, 6.417, 6.417], "face": "(111)", "cells_in_the_ending": 1, "outer_planes_before_relaxing": "Te₃, Te at 0.9 Å, Ru₄ at 1.4 Å, Te at 1.8 Å", "on_the_relaxed_bare_face": "each element's outermost atom lies at a depth of 0.0 Å for Te and 1.2 Å for Ru", "note": "The lattice lengths are the unstrained crystal's, and the bare levels the strained film's.", "hse06_gap_eV": 0.7, "r2scan_rvv10_gap_without_spin_orbit_coupling_eV": 0.26, "spin_orbit_coupling_included": true, "bare_ionisation_energy_eV": 5.92, "bare_electron_affinity_eV": 5.22}, "fit": "1 cell of RuTe₂(111) on 7 of Al₄C₃(0001), with [01-1] along [41-50], in 67.2 Å² and 219 atoms; the film is strained by −2.9% and −2.9% in the plane and +2.1% along its normal", "values": {"valence_offset_eV": -0.38, "conduction_offset_eV": -1.82, "work_of_separation_J_per_m2": 0.57, "shortest_distance_across_A": 2.85, "interface_dipole_eV": 0.89, "alignment": "staggered (type II), with the lower conduction edge in RuTe₂ and the higher valence edge in Al₄C₃"}, "standard_errors": {"valence_offset_eV": 0.2, "conduction_offset_eV": 0.2, "interface_dipole_eV": 0.2}, "definitions": {"valence_offset_eV": "The film's valence edge less the substrate's.", "conduction_offset_eV": "The film's conduction edge less the substrate's.", "work_of_separation_J_per_m2": "The energy to part the interface into two relaxed slabs, with the film still strained.", "shortest_distance_across_A": "The shortest distance between an atom of the substrate and one of the film.", "interface_dipole_eV": "How far joining raises the film's levels against the substrate's, from where a common vacuum level puts them.", "standard_errors": "Rough allowances for tied endings, a field in a slab, charge in r²SCAN's bands or a semimetal's gap on the k-mesh. They aren't statistical, and leave out the method's own error."}, "search": ["the learned potential PET-MAD, with D3's dispersion, relaxed 64 placings of 2 pairs of endings, and has a work of separation of 0.65 J/m² for this one", "Al₄C₃ ends, before relaxing and in one cell of its face, in Al, C at 0.3 Å, Al at 2.2 Å", "RuTe₂ ends, before relaxing and in one cell of its face, in Te₃, Te at 0.9 Å, Ru₄ at 1.4 Å, Te at 1.8 Å"], "other_endings": ["in the same DFT with RuTe₂ ending in Te, Te₂ at 0.9 Å, Te at 1.9 Å, Ru₄ at 2.3 Å (the cut goes through a plane of Te₃, and leaves it partly filled, with Te), which ranks 0.07 J/m² behind: valence offset −0.38 eV, conduction offset −1.82 eV, dipole +0.91 eV and work of separation 0.57 J/m², with a bare ionisation energy of 5.93 eV for RuTe₂ and Te–Al nearest across (its joined cell's furthest atom, of Te, moved 2.05 Å; less sure, for charge in r²SCAN's own bands, states deep in a bare slab's gap, a rearranged joined cell and a rearranged bare slab)"], "bonding": "shortest distance across 2.85 Å (Te–Al, the film's atom first); contacts within 1.17 times their covalent radii and 0.7 Å of both atoms' shortest: Te–Al 4.5 per nm² at 2.85–2.93 Å", "structure": {"cell_A": [[-1.665, 8.653, 0.0], [-6.661, -5.768, 0.0], [0.0, 0.0, 60.48]], "symbols": "Al C Al C Al C Al Al C Al C Al C Al Al C Al C Al C Al Al C Al C Al C Al Al C Al C Al C Al Al C Al C Al C Al Al C Al C Al C Al Al C Al C Al C Al Al C Al C Al C Al Al C Al C Al C Al Al C Al C Al C Al Al C Al C Al C Al Al C Al C Al C Al Al C Al C Al C Al Al C Al C Al C Al Al C Al C Al C Al Al C Al C Al C Al Al C Al C Al C Al Al C Al C Al C Al Al C Al C Al C Al Al C Al C Al C Al Te Te Te Te Ru Ru Ru Ru Te Te Te Te Te Te Te Te Ru Ru Ru Ru Te Te Te Te Te Te Te Te Ru Ru Ru Ru Te Te Te Te Te Te Te Te Ru Ru Ru Ru Te Te Te Te Te Te Te Te Ru Ru Ru Ru Te Te Te Te Te Te Te Te Ru Ru Ru Ru Te Te Te Te", "substrate_atoms": 147, "positions_from_the_learned_potential_A": [[-5.0, -0.97, 6.54], [-5.0, -2.89, 6.78], [-4.99, -2.89, 8.72], [-5.0, -0.96, 9.73], [-3.33, -1.93, 10.71], [-3.33, -1.92, 12.62], [-5.0, -0.96, 12.96], [-3.33, -1.92, 14.77], [-5.0, -0.96, 15.11], [-5.0, -0.96, 17.02], [-3.33, -1.92, 18.02], [-3.33, -0.0, 19.01], [-3.33, -0.0, 20.92], [-3.33, -1.92, 21.26], [-3.33, 5.77, 23.07], [-3.33, -1.92, 23.41], [-3.34, -1.93, 25.32], [-5.0, -2.88, 26.3], [-5.0, -0.96, 27.32], [-5.0, -0.95, 29.27], [-6.67, 0.0, 29.51], [-6.66, 1.92, 6.54], [-6.66, -0.01, 6.78], [-6.66, -0.0, 8.72], [-6.66, 1.92, 9.73], [-4.99, 0.96, 10.71], [-5.0, 0.96, 12.62], [-6.66, 1.92, 12.96], [-5.0, 0.96, 14.77], [-6.66, 1.92, 15.11], [-6.66, 1.92, 17.02], [-5.0, 0.96, 18.02], [-5.0, 2.88, 19.01], [-5.0, 2.88, 20.92], [-5.0, 0.96, 21.26], [-3.33, 0.0, 23.07], [-5.0, 0.96, 23.41], [-4.99, 0.96, 25.32], [-6.66, 0.0, 26.3], [-6.64, 1.93, 27.31], [-6.67, 1.92, 29.23], [-0.0, 0.01, 29.46], [-3.33, 1.92, 6.54], [-3.33, -0.01, 6.78], [-3.33, -0.0, 8.72], [-3.33, 1.92, 9.73], [-1.66, 0.96, 10.71], [-1.67, 0.96, 12.62], [-3.33, 1.92, 12.96], [-1.67, 0.96, 14.77], [-3.33, 1.92, 15.11], [-3.33, 1.92, 17.02], [-1.67, 0.96, 18.02], [-1.67, 2.88, 19.01], [-1.67, 2.88, 20.92], [-1.67, 0.96, 21.26], [-0.0, 0.0, 23.07], [-1.67, 0.96, 23.41], [-1.67, 0.96, 25.33], [-3.34, 0.0, 26.3], [-3.33, 1.95, 27.33], [-3.35, 1.93, 29.25], [-5.02, 2.9, 29.63], [-5.0, 4.8, 6.54], [-5.0, 2.88, 6.78], [-4.99, 2.88, 8.72], [-5.0, 4.8, 9.73], [-3.33, 3.84, 10.71], [-3.33, 3.85, 12.62], [-5.0, 4.81, 12.96], [-3.33, 3.85, 14.77], [-5.0, 4.81, 15.11], [-5.0, 4.81, 17.02], [-3.33, 3.85, 18.02], [-3.33, 5.77, 19.01], [-3.33, 5.77, 20.92], [-3.33, 3.85, 21.26], [-1.67, 2.88, 23.07], [-3.33, 3.85, 23.41], [-3.33, 3.85, 25.32], [-4.99, 2.89, 26.29], [-4.98, 4.8, 27.33], [-4.99, 4.82, 29.25], [-4.99, -2.88, 29.51], [-6.66, -3.85, 6.54], [-1.67, 8.65, 6.78], [-8.32, 2.88, 8.72], [-6.66, -3.85, 9.73], [-6.66, 3.84, 10.71], [-6.66, 3.85, 12.62], [-6.66, -3.85, 12.96], [-6.66, 3.85, 14.77], [-6.66, -3.85, 15.11], [-6.66, -3.85, 17.02], [-6.66, 3.85, 18.02], [-5.0, -2.88, 19.01], [-5.0, -2.88, 20.92], [-6.66, 3.85, 21.26], [-5.0, 2.88, 23.07], [-6.66, 3.85, 23.41], [-6.66, 3.85, 25.33], [-0.0, 0.0, 26.29], [-6.67, -3.83, 27.31], [-6.65, -3.84, 29.23], [-1.66, 2.87, 29.63], [-1.67, 4.8, 6.54], [-1.67, 2.88, 6.78], [-1.66, 2.88, 8.72], [-1.67, 4.8, 9.73], [-6.66, -1.93, 10.71], [-6.66, -1.92, 12.62], [-1.67, 4.81, 12.96], [-6.66, -1.92, 14.77], [-1.67, 4.81, 15.11], [-1.67, 4.81, 17.02], [-6.66, -1.92, 18.02], [-6.66, -0.0, 19.01], [-6.66, -0.0, 20.92], [-6.66, -1.92, 21.26], [-5.0, -2.88, 23.07], [-6.66, -1.92, 23.41], [-6.66, -1.91, 25.32], [-1.67, 2.89, 26.29], [-1.68, 4.8, 27.33], [-1.67, 4.8, 29.25], [-3.32, 5.79, 29.63], [-1.67, -0.97, 6.54], [-3.33, 5.76, 6.78], [-3.33, 5.76, 8.72], [-1.67, -0.96, 9.73], [-1.66, 6.73, 10.71], [-1.67, 6.73, 12.62], [-1.67, -0.96, 12.96], [-1.67, 6.73, 14.77], [-1.67, -0.96, 15.11], [-1.67, -0.96, 17.02], [-1.67, 6.73, 18.02], [-0.0, -0.0, 19.01], [-0.0, -0.0, 20.92], [-1.67, 6.73, 21.26], [-6.66, 0.0, 23.07], [-1.67, 6.73, 23.41], [-1.66, 6.73, 25.33], [-3.33, 5.77, 26.29], [-1.67, -0.97, 27.3], [-1.67, -0.94, 29.22], [-3.33, 0.02, 29.51], [-1.86, 1.49, 53.94], [-1.99, 6.31, 53.94], [-6.1, 3.79, 53.94], [-4.98, -0.94, 53.15], [-6.65, -5.75, 52.63], [-4.9, 5.81, 52.55], [-4.21, 1.52, 52.55], [-0.83, 4.26, 52.54], [-3.31, 3.86, 52.06], [-6.28, 2.18, 51.18], [-7.03, -3.63, 51.18], [-1.62, -1.38, 51.18], [-7.09, -0.31, 50.29], [-4.48, -3.08, 50.29], [-3.38, 0.56, 50.29], [-3.32, 3.86, 49.26], [-4.98, -0.94, 48.84], [-1.65, 1.94, 48.84], [-2.48, 6.27, 48.84], [-5.81, 3.38, 48.84], [-6.65, -5.75, 48.37], [-2.89, -1.63, 47.42], [-5.43, 1.21, 47.42], [-6.62, -2.41, 47.42], [-5.41, 4.55, 46.48], [-2.86, 1.71, 46.48], [-1.68, 5.33, 46.48], [-6.65, -5.75, 45.53], [-3.32, 3.87, 45.06], [-6.64, 0.98, 45.06], [-5.81, -3.35, 45.06], [-2.48, -0.46, 45.06], [-4.98, -0.94, 44.59], [-1.23, 3.18, 43.63], [-3.77, 6.02, 43.63], [-4.95, 2.4, 43.63], [-2.08, 0.7, 42.7], [-7.86, 0.75, 42.7], [-5.01, -4.28, 42.7], [-4.98, -0.94, 41.74], [-6.65, -5.75, 41.28], [-3.31, -2.87, 41.28], [-4.15, 1.46, 41.28], [-7.48, -1.42, 41.28], [-3.32, 3.86, 40.81], [-6.22, 2.22, 39.85], [-0.44, 2.17, 39.85], [-3.29, 7.21, 39.85], [-7.07, -0.26, 38.92], [-4.53, -3.09, 38.92], [-3.34, 0.53, 38.92], [-3.32, 3.86, 37.96], [-4.98, -0.94, 37.49], [-1.66, 1.94, 37.51], [-2.48, 6.26, 37.51], [-5.81, 3.39, 37.51], [-6.65, -5.75, 37.08], [-2.87, -1.57, 36.04], [-5.49, 1.2, 36.04], [-6.57, -2.46, 36.04], [-5.34, 4.6, 35.17], [-2.93, 1.74, 35.18], [-1.66, 5.26, 35.18], [-6.65, -5.75, 34.29], [-3.31, 3.86, 33.77], [-6.75, 0.95, 33.78], [-5.74, -3.43, 33.78], [-2.46, -0.35, 33.78], [-4.98, -0.94, 33.11], [-1.48, 2.42, 32.4], [-2.99, 6.18, 32.4], [-5.48, 2.99, 32.4]], "relaxed_positions_A": [[-5.0, -0.97, 6.54], [-5.0, -2.89, 6.78], [-4.99, -2.89, 8.72], [-5.0, -0.96, 9.73], [-3.33, -1.93, 10.71], [-3.33, -1.92, 12.62], [-5.0, -0.96, 12.96], [-3.33, -1.92, 14.77], [-5.0, -0.96, 15.11], [-5.0, -0.96, 17.02], [-3.33, -1.92, 18.02], [-3.33, 0.0, 19.01], [-3.33, 0.0, 20.92], [-3.33, -1.92, 21.26], [-3.33, 5.77, 23.07], [-3.33, -1.92, 23.41], [-3.34, -1.93, 25.33], [-5.0, -2.88, 26.31], [-5.0, -0.96, 27.33], [-5.0, -0.96, 29.27], [-6.68, 0.01, 29.55], [-6.66, 1.92, 6.54], [-6.66, -0.01, 6.78], [-6.66, -0.0, 8.72], [-6.66, 1.92, 9.73], [-4.99, 0.96, 10.71], [-5.0, 0.96, 12.62], [-6.66, 1.92, 12.96], [-5.0, 0.96, 14.77], [-6.66, 1.92, 15.11], [-6.66, 1.92, 17.02], [-5.0, 0.96, 18.02], [-5.0, 2.88, 19.01], [-5.0, 2.88, 20.92], [-5.0, 0.96, 21.26], [-3.33, 0.0, 23.07], [-5.0, 0.96, 23.41], [-4.99, 0.96, 25.33], [-6.66, -0.01, 26.31], [-6.65, 1.92, 27.31], [-6.67, 1.91, 29.24], [-0.01, 0.01, 29.5], [-3.33, 1.92, 6.54], [-3.33, -0.01, 6.78], [-3.33, -0.0, 8.72], [-3.33, 1.92, 9.73], [-1.66, 0.96, 10.71], [-1.67, 0.96, 12.62], [-3.33, 1.92, 12.96], [-1.67, 0.96, 14.77], [-3.33, 1.92, 15.11], [-3.33, 1.92, 17.02], [-1.67, 0.96, 18.02], [-1.67, 2.88, 19.01], [-1.67, 2.88, 20.92], [-1.67, 0.96, 21.26], [0.0, 0.0, 23.07], [-1.67, 0.96, 23.41], [-1.67, 0.96, 25.33], [-3.34, -0.0, 26.31], [-3.34, 1.93, 27.33], [-3.35, 1.92, 29.25], [-5.02, 2.9, 29.63], [-5.0, 4.8, 6.54], [-5.0, 2.88, 6.78], [-4.99, 2.88, 8.72], [-5.0, 4.8, 9.73], [-3.33, 3.84, 10.71], [-3.33, 3.85, 12.62], [-5.0, 4.81, 12.96], [-3.33, 3.85, 14.77], [-5.0, 4.81, 15.11], [-5.0, 4.81, 17.02], [-3.33, 3.85, 18.02], [-3.33, 5.77, 19.01], [-3.33, 5.77, 20.92], [-3.33, 3.85, 21.26], [-1.67, 2.88, 23.07], [-3.33, 3.85, 23.41], [-3.33, 3.85, 25.33], [-5.0, 2.89, 26.31], [-4.99, 4.8, 27.33], [-4.99, 4.82, 29.26], [-5.0, -2.88, 29.55], [-6.66, -3.85, 6.54], [-1.67, 8.65, 6.78], [-8.32, 2.88, 8.72], [-6.66, -3.85, 9.73], [-6.66, 3.84, 10.71], [-6.66, 3.85, 12.62], [-6.66, -3.85, 12.96], [-6.66, 3.85, 14.77], [-6.66, -3.85, 15.11], [-6.66, -3.85, 17.02], [-6.66, 3.85, 18.02], [-5.0, -2.88, 19.01], [-5.0, -2.88, 20.92], [-6.66, 3.85, 21.26], [-5.0, 2.88, 23.07], [-6.66, 3.85, 23.41], [-6.66, 3.85, 25.33], [-0.0, -0.0, 26.31], [-6.67, -3.84, 27.31], [-6.65, -3.85, 29.24], [-1.68, 2.88, 29.62], [-1.67, 4.8, 6.54], [-1.67, 2.88, 6.78], [-1.66, 2.88, 8.72], [-1.67, 4.8, 9.73], [-6.66, -1.93, 10.71], [-6.66, -1.92, 12.62], [-1.67, 4.81, 12.96], [-6.66, -1.92, 14.77], [-1.67, 4.81, 15.11], [-1.67, 4.81, 17.02], [-6.66, -1.92, 18.02], [-6.66, 0.0, 19.01], [-6.66, 0.0, 20.92], [-6.66, -1.92, 21.26], [-5.0, -2.88, 23.07], [-6.66, -1.92, 23.41], [-6.66, -1.92, 25.33], [-1.67, 2.88, 26.31], [-1.67, 4.79, 27.33], [-1.67, 4.79, 29.26], [-3.33, 5.78, 29.6], [-1.67, -0.97, 6.54], [-3.33, 5.76, 6.78], [-3.33, 5.76, 8.72], [-1.67, -0.96, 9.73], [-1.66, 6.73, 10.71], [-1.67, 6.73, 12.62], [-1.67, -0.96, 12.96], [-1.67, 6.73, 14.77], [-1.67, -0.96, 15.11], [-1.67, -0.96, 17.02], [-1.67, 6.73, 18.02], [0.0, 0.0, 19.01], [0.0, 0.0, 20.92], [-1.67, 6.73, 21.26], [-6.66, 0.0, 23.07], [-1.67, 6.73, 23.41], [-1.67, 6.73, 25.33], [-3.33, 5.76, 26.31], [-1.67, -0.97, 27.31], [-1.67, -0.95, 29.24], [-3.34, 0.02, 29.55], [-1.85, 1.51, 53.92], [-1.98, 6.34, 53.92], [-6.09, 3.81, 53.92], [-4.97, -0.92, 53.14], [-6.63, -5.72, 52.62], [-4.89, 5.83, 52.53], [-4.2, 1.54, 52.54], [-0.82, 4.29, 52.53], [-3.3, 3.89, 52.05], [-6.27, 2.21, 51.17], [-7.02, -3.61, 51.17], [-1.61, -1.35, 51.17], [-7.07, -0.28, 50.27], [-4.46, -3.05, 50.27], [-3.37, 0.59, 50.28], [-3.3, 3.89, 49.25], [-4.97, -0.92, 48.83], [-1.64, 1.97, 48.83], [-2.47, 6.29, 48.83], [-5.8, 3.41, 48.83], [-6.63, -5.72, 48.36], [-2.88, -1.6, 47.4], [-5.42, 1.24, 47.4], [-6.61, -2.38, 47.4], [-5.39, 4.57, 46.47], [-2.85, 1.74, 46.47], [-1.67, 5.36, 46.47], [-6.63, -5.72, 45.51], [-3.3, 3.89, 45.04], [-6.63, 1.01, 45.05], [-5.8, -3.32, 45.05], [-2.47, -0.44, 45.04], [-4.97, -0.92, 44.58], [-1.22, 3.2, 43.62], [-3.75, 6.04, 43.62], [-4.94, 2.42, 43.62], [-2.06, 0.73, 42.69], [-7.85, 0.78, 42.69], [-5.0, -4.26, 42.69], [-4.97, -0.92, 41.73], [-6.64, -5.72, 41.26], [-3.3, -2.84, 41.26], [-4.14, 1.49, 41.26], [-7.47, -1.4, 41.26], [-3.3, 3.89, 40.79], [-6.21, 2.24, 39.84], [-0.42, 2.2, 39.84], [-3.28, 7.23, 39.84], [-7.06, -0.23, 38.91], [-4.52, -3.07, 38.91], [-3.33, 0.55, 38.91], [-3.3, 3.89, 37.95], [-4.97, -0.92, 37.47], [-1.64, 1.97, 37.49], [-2.47, 6.29, 37.49], [-5.8, 3.41, 37.49], [-6.63, -5.72, 37.08], [-2.86, -1.51, 36.02], [-5.5, 1.2, 36.02], [-6.54, -2.44, 36.02], [-5.31, 4.64, 35.17], [-2.95, 1.79, 35.17], [-1.66, 5.25, 35.17], [-6.63, -5.72, 34.3], [-3.31, 3.89, 33.7], [-6.81, 0.95, 33.72], [-5.67, -3.43, 33.73], [-2.43, -0.25, 33.71], [-4.97, -0.91, 33.06], [-1.47, 2.32, 32.43], [-2.86, 6.26, 32.45], [-5.56, 3.06, 32.42]], "largest_force_eV_per_A": 0.044}, "notes_on_the_results": {"warnings": ["Alone, the slab of RuTe₂ has states deep in its gap, as a face that isn't fully reconstructed does. Its bare levels, the dipole and the work may therefore be far from a real surface's, and so may the line-up where the crystals hardly bond.", "In r²SCAN's narrower gaps the two crystals' bands overlap, so charge that passes between them may make the offsets too small."]}, "run_times": ["structure search with the learned potential PET-MAD and D3 (219 atoms): 665 s on 16 vCPUs (AMD EPYC).", "r²SCAN+rVV10 potentials and edges of a bulk crystal in our DFT code, 2 runs (7 to 12 atoms): 5 to 9 s each on 16 vCPUs (AMD EPYC).", "HSE06 band edges of a bulk crystal in our DFT code, 2 runs (7 to 12 atoms): 16 to 17 s each on 16 vCPUs (AMD EPYC, Intel Xeon).", "r²SCAN+rVV10 relaxation of a slab in our DFT code, 5 runs (72 to 219 atoms): 32 to 1,312 s each on 16 vCPUs (AMD EPYC, Intel Xeon).", "r²SCAN+rVV10 single point of a slab in our DFT code, 5 runs (72 to 219 atoms): 71 to 801 s each on 16 vCPUs (AMD EPYC, Intel Xeon)."]}